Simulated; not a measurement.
{"formula": "K2RhTe3O12", "space_group": "R-3m", "property": "a calculation that gave no result", "of": {"calculation": "magnetocrystalline anisotropy", "settings": {"functional": "r2SCAN", "self-consistent": false}}, "method": {"name": "magnetocrystalline anisotropy, for the crystal as relaxed in r²SCAN", "program": "dft"}, "notes": ["The remaining notes are on the crystal's structure and ground state.", "The magnetic orders were compared without spin–orbit coupling, which is strong on Rh, and can change which is lowest.", "r²SCAN can choose the wrong magnetic order, or give one to a crystal that really has none."], "caution": "The crystal's structure or ground state is in some doubt; see the notes after the results.", "structure": {"cell": {"a": 7.205, "c": 17.073}, "sites": [["K", "6c", 0, 0, 0.3705], ["Rh", "3a", 0, 0, 0], ["Te", "9d", 0.5, 0, 0.5], ["O", "18h", 0.1314, 0.8686, 0.1904], ["O", "18h", 0.1362, 0.8638, 0.9415]], "relaxed_in": "r²SCAN", "starting_structure": "a guess, made by putting other elements into another crystal's structure, and relaxing or resizing it with learned potentials"}, "ground_state": {"method": "r²SCAN", "program": "dft", "energy_above_hull_meV_per_atom": 0, "magnetic_order": "antiferromagnetic"}, "notes_on_the_results": {"notes": ["The anisotropy is not settled, since second variation couldn't be solved, and self-consistent runs alone aren't made for an order of so low a symmetry. The finest k-mesh has 32 points, with a smearing of 0.05 eV.", "The remaining notes are on the crystal's structure and ground state.", "A distortion to a lower symmetry strains the crystal by up to 0.3% and shifts atoms by up to 0.10 Å, which is averaged out in the structure that is given.", "The ground state's band edges weren't searched for again with spin–orbit coupling, so its gap with that may be too wide.", "Without a U, the gap in r²SCAN of a compound with moments on an open d shell can be several times too narrow."]}, "run_times": {"this_calculation": ["r²SCAN single point with force-theorem magnetic anisotropy, stopped by an error (36 atoms, 32 k-points, spin-polarised): 68 s on 16 vCPUs (AMD EPYC).", "r²SCAN single point (36 atoms, 32 k-points, spin-polarised): 73 s on 16 vCPUs (Intel Xeon).", "pymatgen, Ewald sums of magnetic dipoles: 1 s on 4 vCPUs (AMD EPYC).", "Together these used 38 vCPU-minutes."]}}